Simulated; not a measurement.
{"series": "Adsorption of water and the alcohols, ROH, on fluorinated MgO(111), with 13.1 bridging F per nm²", "what_changes": "the group R", "about": "These values are gathered from the members' own records, and the series may have further members that aren't given here. A pair of members is compared in the methods that have both. The methods disagree on it if two put it in opposite orders, each by more than any stated margin, and it's otherwise too close to tell if one is within that margin. Signs are counted likewise. A percentage is null where the mean size is within the margin. Agreement between methods doesn't show that they're right.", "quantities": [{"quantity": "adsorption energy, in eV", "methods_and_checks": ["Plane-wave PAW DFT, with one adsorbate in a periodic slab's cell. A learned potential proposed the poses, r²SCAN+rVV10 relaxed the best, and the other functionals took its lowest structure, which they relaxed again on metals and left as it was elsewhere, so another form may be lower in them. Each value is for the lowest structure found in which the adsorbate stays whole, counted from the clean slab and the free adsorbate, and is negative for binding. A member that reacted in every start, or in effect in its lowest structure, is missing. Reactions weren't searched for and no barrier was calculated, so a member with no remark on a lower product may be only metastable too. Members can also differ in their cell, as each one's coverage shows, and unlike surfaces in their slab's thickness and in how fully they're ended."], "members": [{"member": "H2O", "note": "1.1 per nm²; no bond to the surface; its class is unchecked against measurements", "r²SCAN+rVV10": -0.14, "rev-vdW-DF2": -0.09, "RPBE-D3": -0.12, "HSE06-D3": -0.14, "ωB97M-V": -0.12}, {"member": "MeOH", "note": "1.1 per nm²; no bond to the surface; its class is unchecked against measurements", "r²SCAN+rVV10": -0.22, "rev-vdW-DF2": -0.16, "RPBE-D3": -0.18, "HSE06-D3": -0.23, "ωB97M-V": -0.21}, {"member": "EtOH", "note": "1.1 per nm²; no bond to the surface; its class is unchecked against measurements", "r²SCAN+rVV10": -0.26, "rev-vdW-DF2": -0.2, "RPBE-D3": -0.27, "HSE06-D3": -0.31, "ωB97M-V": -0.26}], "agreement": {"margin": 0.05, "all methods": {"on_each_member's_sign": {"agree": 3, "disagree": 0}, "on_each_pair's_order": {"agree": 2, "disagree": 0, "too_close_to_tell": 1}}, "rev-vdW-DF2 against r²SCAN+rVV10": {"on_each_member's_sign": {"agree": 3, "disagree": 0}, "on_each_pair's_order": {"agree": 2, "disagree": 0, "too_close_to_tell": 1}, "mean_difference": 0.0567, "mean_absolute_difference_as_percent_of_the_mean_size": 27.4, "mean_absolute_difference_in_changes_between_members_as_percent_of_their_mean_size": 8.3}, "RPBE-D3 against r²SCAN+rVV10": {"on_each_member's_sign": {"agree": 3, "disagree": 0}, "on_each_pair's_order": {"agree": 2, "disagree": 0, "too_close_to_tell": 1}, "mean_difference": 0.0167, "mean_absolute_difference_as_percent_of_the_mean_size": 11.3, "mean_absolute_difference_in_changes_between_members_as_percent_of_their_mean_size": 41.7}, "HSE06-D3 against r²SCAN+rVV10": {"on_each_member's_sign": {"agree": 3, "disagree": 0}, "on_each_pair's_order": {"agree": 2, "disagree": 0, "too_close_to_tell": 1}, "mean_difference": -0.02, "mean_absolute_difference_as_percent_of_the_mean_size": 9.7, "mean_absolute_difference_in_changes_between_members_as_percent_of_their_mean_size": 41.7}, "ωB97M-V against r²SCAN+rVV10": {"on_each_member's_sign": {"agree": 3, "disagree": 0}, "on_each_pair's_order": {"agree": 2, "disagree": 0, "too_close_to_tell": 1}, "mean_difference": 0.01, "mean_absolute_difference_as_percent_of_the_mean_size": 4.8, "mean_absolute_difference_in_changes_between_members_as_percent_of_their_mean_size": 16.7}}}]}